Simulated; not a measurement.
{"reaction": "IrH(PF3)3 + CH4 → IrH2(CH3)(PF3)3", "what": "Oxidative addition in the gas: the metal inserts into the C–H bond of CH4.", "about": "One reaction of two uncharged molecules in the gas. The first is a precursor for atomic layer or chemical vapour deposition, a fragment of one or the product of its earlier exchanges, and the other a co-reactant, etchant, by-product or radical that it may meet. Such reactions run where doses overlap, and are only analogues of those on a surface. The reaction was listed by rule, so the same pair may react faster in another way, and its molecules may never have been made. Each is taken as a monomer, though some, such as BH3 and many of Al's, dimerise. Formulas show which atoms are joined, and no multiple bonds.", "method": {"program": "PySCF 2.15.1, in Gaussian basis sets with density fitting. Elements beyond Kr have scalar-relativistic core potentials, and lighter ones no relativity.", "search": "The learned potential OrbMol-v2 searched each molecule's shapes, conformers and spins. It sought the path from random guesses with the bonds half made, and by drawing the free molecules together, and followed each saddle down on both sides. Isomers of one complex are taken to interconvert freely.", "structures": "The lowest few forms of each molecule and the lowest path's saddles were relaxed in ωB97X-D3(BJ), in def2-TZVP with def2-SVP on C and H. So were that path's intermediates, and the reactants' complex and the deepest one where the potential binds them by over 34 kJ/mol, in one whole spin. That functional also gave the harmonic vibrations (by finite differences), the dipoles, the Mayer bond orders and the Hirshfeld charges, whose free atoms are spherical, spin-restricted Hartree–Fock ones.", "energies": "Single points on those structures in def2-TZVPD, with no counterpoise correction. ωB97M-V is the main method, and each molecule has the spin that is lowest in it. Open shells are unrestricted, and so is a singlet saddle, pair's complex or molecule with a partly filled d shell, where ωB97X-D3(BJ) finds that lower. Those states were tested for stability only in that functional, from which the others start. The d⁰ molecules of Cr, Ru and Os were tested too, unless a doubt says otherwise, but are taken as open shells only where all four functionals prefer that by 8 kJ/mol or more, since exact exchange favours it. Other singlet molecules are restricted and untested. r²SCAN has no exact exchange, and usually puts barriers too low. Spin–orbit coupling is left out, but for the levels of free O, OH and halogen atoms, which are from separate first-order PBE0 runs in our DFT code.", "thermal_terms": "Ideal gases at 1 bar, of rigid rotors with unscaled harmonic vibrations, each in one conformer. The entropy of modes under about 100 cm⁻¹ is damped by Grimme's formula. All the methods share these terms.", "rates": "Transition-state theory from the free reactants over each saddle, with Eckart's tunnelling. That is in series with their meeting, as hard spheres 5 Å across, and with the products' parting, by detailed balance with such a meeting (or for a single product, with its falling apart at kT/h). They're forward rates, in the limit of high pressure, with any complex in a steady state. An error of 10 kJ/mol changes one eightfold at 300 °C. The shared entropies' error can be tenfold too, and isn't in the spread."}, "known_errors": ["Against measurements on small molecules, ωB97M-V missed three of our five marks. Its reaction enthalpies are off by 7 kJ/mol on average (8%) in 27 cases with no transition metal, which passed, and by 20 (24%) in 14 with one, which missed. Its 16 rates of abstraction are off threefold on average, which passed. Its 12 other rates are off twentyfold, and their changes between like cases by 106%, which missed. The worst are its only two of transition metals: Ti(NMe2)4 with NH3 is ten million times too slow, for no known reason, and Fe(CO)4 with H2, which changes spin, 20,000 times too fast. Its 20 activation energies are off by 7 kJ/mol (42%), which missed. In that order CCSD(T), which lacks that Ti case, is off by 6%, 16%, elevenfold, eightfold and 21%. Four more cases have no calculated rate. Nearly all the rates are of silanes and germanes, and none is of Mo, W, Ru, Rh or Ir, nor of an exchange between centres, a silylation, an addition to an oxo or a transfer of O.", "In 47 random cases with a rate, most of them small, a separate search from other random starts gave one over ten times higher in 1 (2%), by 300,000 times, and over ten times lower in 2.", "DFT refines only the potential's lowest saddle for a stage, unless that fails. "], "molecules": {"IrH(PF3)3": {"spin": "singlet", "charges_e": ["Ir -0.23"], "dipole_D": 0.33, "symmetry_number": 1}, "CH4": {"spin": "singlet", "reacting_bonds": ["C–H 1.10 Å, order 1.00"], "dipole_D": 0.0, "symmetry_number": 12}, "IrH2(CH3)(PF3)3": {"spin": "singlet", "reacting_bonds": ["Ir–C 2.17 Å, order 0.78", "Ir–H 1.62 Å, order 0.78"], "charges_e": ["Ir -0.12"], "dipole_D": 0.91, "symmetry_number": 1}}, "the_parted_bond_in_the_product": "C–H 2.58 Å, order 0.04", "reaction_enthalpy_at_298_K_kJ_mol": {"ωB97M-V": -34.2, "PW6B95-D3(BJ)": -12.5, "PBE0-D3(BJ)": -30.7, "r²SCAN-D4": -31.9, "range": "21.7 kJ/mol, 79% of their mean size", "signs": "agree"}, "of_which_zero_point_kJ_mol": 6.0, "reaction_entropy_at_298_K_J_mol_K": -145.3, "ωB97M-V_reaction_free_energy_at_1_bar_kJ_mol": {"100 °C": 20.2, "200 °C": 34.9, "300 °C": 49.4, "400 °C": 63.7}, "paths": [{"whole_spin": "singlet", "tries": 128, "path": "The lowest found. A lower one may exist.", "stages": [{"saddle_between": "the reactants' complex and the product, by descents on the potential, whose saddle is like this one", "imaginary_mode_cm-1": "936i", "enthalpy_over_the_free_reactants_at_298_K_kJ_mol": {"ωB97M-V": 44.5, "PW6B95-D3(BJ)": 62.7, "PBE0-D3(BJ)": 43.9, "r²SCAN-D4": 45.4, "range": "18.8 kJ/mol, 38% of their mean size", "signs": "agree"}, "of_which_zero_point_kJ_mol": 0.8, "entropy_at_298_K_J_mol_K": -147.3, "parting": ["C–H 1.50 Å, order 0.43"], "forming": ["Ir–C 2.28 Å, order 0.54", "Ir–H 1.65 Å, order 0.52"], "charge_on_the_first_reactants_atoms_e": -0.03, "structure_Å": "Ir 0.00 0.00 0.00; F -0.96 2.50 -1.88; P -1.48 1.36 -0.94; F -2.36 2.25 -0.01; F -2.62 0.81 -1.86; F 0.36 -0.70 3.17; P -0.67 -0.58 2.00; F -1.42 -1.93 2.23; F -1.68 0.36 2.73; F -0.40 -3.24 -0.28; P -0.45 -1.90 -1.06; F -1.85 -2.10 -1.74; F 0.45 -2.32 -2.27; H 0.43 1.34 0.81; C 1.88 0.44 -1.22; H 2.89 0.42 -0.79; H 1.88 -0.20 -2.10; H 1.61 -0.34 0.04; H 1.68 1.48 -1.50"}]}], "rates": {"°C": [100, 200, 300, 400], "log10_rate_constant_cm3_per_molecule_and_s": {"ωB97M-V": [-20.1, -18.7, -17.7, -17.0], "PW6B95-D3(BJ)": [-22.6, -20.7, -19.4, -18.4], "PBE0-D3(BJ)": [-20.0, -18.6, -17.7, -17.0], "r²SCAN-D4": [-20.2, -18.8, -17.8, -17.1], "range": [2.6, 2.1, 1.7, 1.4]}, "ωB97M-V_log10_chance_per_collision": [-10.8, -9.5, -8.6, -7.9], "ωB97M-V_limited_at_300_°C_by": "a saddle", "ωB97M-V_tunnelling_factor_at_the_highest_saddle": [1.8, 1.4, 1.3, 1.2]}, "doubts": ["A single product has to lose its energy in collisions, so at a reactor's low pressure the rate can be far lower, or the product may fall apart in another way."], "run_times": ["search over shapes, conformers and spins, with the learned potential OrbMol-v2, 3 runs (5 to 19 atoms): 9 to 96 s each on 4 vCPUs (AMD EPYC, Intel Xeon).", "ωB97X-D3(BJ) relaxations and vibrations, and single points in four functionals, in PySCF, 2 runs (14 to 19 atoms): 2,361 to 3,283 s each on 32 vCPUs (AMD EPYC).", "ωB97X-D3(BJ) relaxations and vibrations, and single points in four functionals, in PySCF (5 atoms): 15 s on 4 vCPUs (AMD EPYC).", "search for a reaction's path, with the learned potential OrbMol-v2, 2 runs (19 atoms): 573 to 640 s each on 16 vCPUs (AMD EPYC).", "ωB97X-D3(BJ) saddle search and vibrations, and single points in four functionals, in PySCF (19 atoms): 2,837 s on 32 vCPUs (AMD EPYC)."]}